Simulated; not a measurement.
{"formula": "Ba2LuCmO6", "space_group": "Fm-3m", "property": "Bader charges", "method": {"name": "r²SCAN, with Bader's analysis of the density", "program": "our DFT code", "known_error": "In our tests on over 100 crystals, our DFT code's and VASP's mean charges of an element differed by 0.01 e in the median, and by about 0.3 e at most, in perchlorates, where our DFT code's match a calculation with all the electrons."}, "notes": ["A Bader charge is not an oxidation state: in a salt it's usually smaller, and in an alloy it also counts how the atoms share the space.", "Our own script averages the atoms' charges, and gives any maximum of the density on a bond between two like atoms of a non-metal or metalloid to those atoms.", "Electrons between the atoms, as in an electride, count as an atom's unless the density has a maximum there.", "The values leave out spin–orbit coupling.", "The remaining notes are on the crystal's structure and ground state.", "Nearly all the compounds of Cm from which the hull is built are copies of like elements' compounds, so a missing competing phase is likelier than usual.", "A partly filled 5f shell has several states in r²SCAN, and a calculation can end in one that is up to 0.1 eV per atom above the lowest, with another gap and another ranking of the magnetic orders.", "The ground state's moments on curium are the spins alone, without the orbital moments that spin–orbit coupling brings. The real moments on curium, and their order, may be quite different, or they may vanish.", "r²SCAN can choose the wrong magnetic order in a metal."], "caution": "The crystal's structure or ground state is in some doubt; see the notes after the results.", "structure": {"cell": {"a": 8.626}, "sites": [["Ba", "8c", 0.25, 0.25, 0.25], ["Lu", "4a", 0, 0, 0], ["Cm", "4b", 0.5, 0.5, 0.5], ["O", "24e", 0.251, 0, 0]], "relaxed_in": "r²SCAN", "starting_structure": "a guess, made by putting other elements into another crystal's structure, with its cell estimated from like compounds, by learned potentials and a fit to DFT's volumes"}, "values": {"mean_charges_e": {"Ba": 1.59, "Lu": 2.18, "Cm": 2.31, "O": -1.28}, "mean_basin_volumes_Å3": {"Ba": 24.0, "Lu": 11.2, "Cm": 14.1, "O": 14.5}}, "ground_state": {"method": "r²SCAN", "program": "our DFT code", "energy_above_hull_meV_per_atom": 10, "magnetic_order": "ferromagnetic", "kind_of_order_is_decided_in_this_method": false}, "notes_on_the_results": {"notes": ["The remaining notes are on the crystal's structure and ground state.", "The magnetic order is undecided, since the lowest states are too close to rank with confidence.", "r²SCAN puts the filled 5f levels of curium too high and the empty ones too low, which can close a gap, and then makes its magnetic order unreliable. Such salts are usually insulators, so the real crystal may well have a gap."]}, "run_times": {"this_property": ["Our DFT code, r²SCAN single point with Bader charges (10 atoms, 8×8×8 k-mesh, spin-polarised): 78 s on 4 vCPUs (Intel Xeon)."]}}